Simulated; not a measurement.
{"material": "I4/mcm SrS₂(112) on I-42d CuAlTe₂(110)", "family": "junctions of semiconductors and insulators", "design": {"substrate": "CuAlTe2", "film": "SrS2", "fit": 1}, "method": "One abrupt interface between two stoichiometric slabs in vacuum, at 0 K, with the film strained to the substrate. Indices are on the axes of each space group's standard setting. Each crystal was relaxed beforehand in r²SCAN+rVV10 in VASP. The learned potential PET-MAD ranked its faces and endings, and with D3 chose the arrangement, and but for magnetic metals and some other magnets set the film's thinning and inner displacements and each slab's far face, which DFT holds as they are. r²SCAN+rVV10 in our DFT code (PAW, 480 eV, dipole correction) relaxed up to 6 Å on each side of the interface, and the same atoms of each slab alone, for up to three pairs of endings. The values are those of the pair with the highest work of separation less the cost of its two cuts, which is the potential's less what the bare slabs gain in DFT. Band edges are those of the unstrained bulk crystals in HSE06, plus any spin–orbit shift from r²SCAN in VASP, lined up by the atoms' potentials in each slab's middle, and followed to the interface along any field there.", "check_against_measurements": {"summary": "The valence offsets were compared with published measurements on 103 pairs, whatever face was measured, and the conduction offsets on 40, many of them derived from measured gaps. They were 0.91 and 0.93 eV off (root mean square). Half of the valence offsets were within 0.38 eV, but 19 missed by over 1 eV, and the worst by 3.9 eV. Sorted afterwards, those with a face that is said to be made neutral by a partly filled plane, or with a warning of a field, did no better than predicting no change, and those with a gap of over 6 eV were about 1.2 eV off. The work and the dipole are unchecked. About a fifth of the library was added after this comparison: most of its magnets, ordered alloys and semimetals, every crystal of over 24 atoms, and those with Pr, Nd or a noble gas.", "properties": {"valence offset": {"bar": "missed, with a mean error in a change of 0.92 eV, against a bar of 0.35 and 1.76 for predicting no change", "least_change_taken_as_resolved": "0.95 eV"}, "conduction offset": {"bar": "missed, with a mean error in a change of 0.70 eV, against a bar of 0.35 and 1.42 for predicting no change", "least_change_taken_as_resolved": "0.95 eV"}}}, "known_limit": "Our DFT code often warns that a k-mesh, which is shifted off Γ, lacks the crystal's symmetry. For 107 bulk crystals with that warning, the HSE06 gaps were within 0.1 eV of VASP's. Its effect on the slabs is untested.", "warnings": ["Nothing tests how far the two crystals would react in time, or whether this interface could be grown. Other faces, endings or oxygen contents can give very different values."], "substrate": {"formula": "CuAlTe2", "space_group": "I-42d", "lattice_lengths_A": [6.017, 6.017, 11.96], "face": "(110)", "cells_in_the_ending": 1, "outer_planes_before_relaxing": "CuAlTe₂, CuAlTe₂ at 2.2 Å", "on_the_relaxed_bare_face": "each element's outermost atom lies at a depth of 0.0 Å for Te, 1.0 Å for Cu and 1.1 Å for Al", "hse06_gap_eV": 2.11, "r2scan_rvv10_gap_without_spin_orbit_coupling_eV": 1.69, "spin_orbit_coupling_included": true, "bare_ionisation_energy_eV": 5.32, "bare_electron_affinity_eV": 3.21}, "film": {"formula": "SrS2", "space_group": "I4/mcm", "lattice_lengths_A": [6.103, 6.103, 7.635], "face": "(112)", "cells_in_the_ending": 1, "outer_planes_before_relaxing": "S, Sr₂S₂ at 0.7 Å, S at 1.4 Å, S at 2.9 Å", "on_the_relaxed_bare_face": "each element's outermost atom lies at a depth of 0.0 Å for S and 0.7 Å for Sr", "note": "The lattice lengths are the unstrained crystal's, and the bare levels the strained film's.", "hse06_gap_eV": 2.38, "r2scan_rvv10_gap_without_spin_orbit_coupling_eV": 1.68, "spin_orbit_coupling_included": true, "bare_ionisation_energy_eV": 4.32, "bare_electron_affinity_eV": 1.95}, "fit": "2 cells of SrS₂(112) on 2 of CuAlTe₂(110), with [1-10] along [1-10], in 101.8 Å² and 156 atoms; the film is strained by +3.8% and −1.4% in the plane and −1.1% along its normal", "values": {"valence_offset_eV": -0.77, "conduction_offset_eV": -0.51, "work_of_separation_J_per_m2": 0.97, "shortest_distance_across_A": 2.4, "interface_dipole_eV": -1.76, "alignment": "staggered (type II), with the lower conduction edge in SrS₂ and the higher valence edge in CuAlTe₂"}, "standard_errors": {}, "definitions": {"valence_offset_eV": "The film's valence edge less the substrate's.", "conduction_offset_eV": "The film's conduction edge less the substrate's.", "work_of_separation_J_per_m2": "The energy to part the interface into two relaxed slabs, with the film still strained.", "shortest_distance_across_A": "The shortest distance between an atom of the substrate and one of the film.", "interface_dipole_eV": "How far joining raises the film's levels against the substrate's, from where a common vacuum level puts them."}, "search": ["the learned potential PET-MAD, with D3's dispersion, relaxed 32 placings, and has a work of separation of 1.01 J/m² for this one", "CuAlTe₂ ends, before relaxing and in one cell of its face, in CuAlTe₂, CuAlTe₂ at 2.2 Å", "SrS₂ ends, before relaxing and in one cell of its face, in S, Sr₂S₂ at 0.7 Å, S at 1.4 Å, S at 2.9 Å"], "other_endings": [], "bonding": "shortest distance across 2.40 Å (S–Cu, the film's atom first); contacts within 1.17 times their covalent radii and 0.7 Å of both atoms' shortest: S–Cu 2.0 per nm² at 2.40–2.41 Å, S–Al 3.9 per nm² at 2.43–2.58 Å, Sr–Te 7.9 per nm² at 3.29–3.41 Å", "structure": {"cell_A": [[4.933, 6.934, 0.0], [-9.745, 6.934, 0.0], [0.0, 0.0, 50.4]], "symbols": "Te Cu Al Te Te Cu Al Te Te Cu Al Te Te Cu Al Te Te Cu Al Te Te Cu Al Te Te Cu Al Te Te Cu Al Te Te Cu Al Te Te Cu Al Te Te Cu Al Te Te Cu Al Te Te Cu Al Te Te Cu Al Te Te Cu Al Te Te Cu Al Te Te Cu Al Te Te Cu Al Te S Sr Sr S S S S Sr Sr S S S S Sr Sr S S S S Sr Sr S S S S Sr Sr S S S S Sr Sr S S S S Sr Sr S S S S Sr Sr S S S S Sr Sr S S S S Sr Sr S S S S Sr Sr S S S S Sr Sr S S S S Sr Sr S S S S Sr Sr S S S", "substrate_atoms": 72, "positions_from_the_learned_potential_A": [[2.34, 6.09, 6.88], [-2.81, 7.24, 7.58], [1.87, 3.65, 7.67], [-0.09, 2.57, 6.54], [-1.19, 6.0, 9.05], [-0.84, 3.4, 8.83], [1.24, 7.01, 9.04], [-5.91, 9.62, 9.07], [0.06, 2.6, 11.13], [-7.25, 10.41, 11.11], [-2.42, 6.9, 11.17], [2.44, 6.05, 11.2], [-6.08, 9.5, 13.25], [1.26, 6.93, 13.29], [-1.2, 3.47, 13.29], [-1.17, 6.1, 13.33], [2.5, 6.1, 15.38], [-2.41, 6.93, 15.42], [-7.28, 10.4, 15.42], [-0.01, 2.57, 15.45], [-1.21, 6.04, 17.51], [-1.2, 3.47, 17.54], [1.26, 6.93, 17.54], [-6.04, 9.56, 17.58], [0.08, 2.65, 19.59], [-7.22, 10.38, 19.75], [-2.42, 6.93, 19.68], [2.5, 6.03, 19.66], [-6.01, 9.45, 21.83], [1.26, 6.88, 21.72], [-1.17, 3.47, 21.74], [-1.17, 6.11, 21.83], [2.26, 5.93, 23.83], [4.72, 6.72, 23.92], [-7.0, 10.22, 24.16], [0.08, 2.45, 23.77], [-5.0, 6.09, 6.88], [-0.4, 0.31, 7.58], [-0.53, 10.58, 7.67], [-2.5, 9.5, 6.54], [-3.59, 12.93, 9.05], [-3.25, 10.33, 8.83], [-6.09, 7.01, 9.04], [-3.5, 2.68, 9.07], [-2.35, 9.53, 11.13], [-4.85, 3.47, 11.11], [-4.82, 13.83, 11.17], [-4.9, 6.05, 11.2], [1.26, 9.5, 13.25], [-6.08, 6.93, 13.29], [-3.61, 10.4, 13.29], [-8.51, 6.1, 13.33], [-4.84, 6.1, 15.38], [-9.75, 6.93, 15.42], [0.06, 10.4, 15.42], [-2.41, 9.5, 15.45], [-3.62, 12.97, 17.51], [-3.61, 10.4, 17.54], [-6.08, 6.93, 17.54], [-3.63, 2.63, 17.58], [-2.34, 9.55, 19.59], [0.1, 10.36, 19.75], [0.01, 0.03, 19.67], [-4.88, 6.0, 19.67], [1.33, 9.45, 21.83], [-6.06, 6.88, 21.77], [-3.59, 10.45, 21.71], [-8.52, 6.12, 21.84], [-4.71, 6.13, 23.76], [-2.29, 7.16, 23.94], [-4.42, 3.5, 24.15], [-2.26, 9.77, 23.79], [-0.6, 3.1, 43.86], [-5.86, 9.41, 43.1], [-8.28, 6.0, 43.09], [2.04, 5.14, 43.2], [3.27, 6.87, 43.19], [0.77, 2.13, 42.58], [-5.02, 11.47, 41.05], [-0.78, 0.62, 40.37], [1.68, 4.09, 40.37], [-7.48, 6.71, 40.34], [-6.26, 8.42, 40.35], [1.17, 7.07, 39.68], [0.07, 2.63, 38.19], [-5.33, 9.09, 37.53], [-7.8, 5.61, 37.53], [2.59, 4.77, 37.53], [3.83, 6.47, 37.53], [-8.33, 8.61, 36.87], [-4.48, 11.09, 35.37], [-0.19, 0.21, 34.7], [2.27, 3.67, 34.7], [-2.02, 2.83, 34.7], [-0.78, 4.53, 34.7], [1.74, 6.67, 34.04], [0.66, 2.21, 32.54], [0.13, 5.2, 31.88], [-2.34, 1.72, 31.87], [-6.56, 11.28, 31.87], [-5.33, 12.98, 31.88], [-7.74, 8.19, 31.21], [0.99, 7.14, 29.66], [-9.37, 6.75, 29.08], [-6.86, 10.21, 29.07], [-1.47, 2.36, 29.05], [-0.28, 4.1, 29.09], [2.29, 6.17, 28.3], [1.25, 1.9, 27.03], [0.36, 4.78, 26.25], [3.15, 8.14, 26.25], [-5.67, 10.8, 26.09], [-4.66, 12.67, 26.04], [-7.07, 8.16, 25.62], [-5.47, 6.57, 43.86], [-0.99, 5.95, 43.1], [-3.41, 2.53, 43.09], [-2.83, 8.61, 43.2], [-1.6, 10.33, 43.19], [-4.11, 5.6, 42.58], [-0.15, 8.0, 41.05], [-5.65, 4.09, 40.37], [-3.19, 7.56, 40.37], [-2.61, 3.24, 40.34], [-1.39, 4.96, 40.35], [-3.7, 10.53, 39.68], [-4.81, 6.1, 38.19], [-0.46, 5.63, 37.53], [-2.93, 2.14, 37.53], [-2.28, 8.24, 37.53], [-1.05, 9.94, 37.53], [-3.46, 5.15, 36.87], [0.39, 7.62, 35.37], [-5.07, 3.68, 34.7], [-2.6, 7.13, 34.7], [-6.89, 6.29, 34.7], [-5.65, 7.99, 34.7], [-3.13, 10.13, 34.04], [-4.21, 5.67, 32.54], [-4.74, 8.67, 31.88], [-7.21, 5.19, 31.87], [-1.69, 7.81, 31.87], [-0.45, 9.52, 31.88], [-2.87, 4.72, 31.21], [-3.83, 10.68, 29.65], [-4.5, 3.23, 29.07], [-2.03, 6.74, 29.09], [-6.31, 5.93, 29.07], [-5.06, 7.63, 29.05], [-2.49, 9.77, 28.28], [-3.66, 5.2, 27.06], [-4.1, 8.26, 26.25], [-6.72, 5.12, 26.22], [-1.17, 7.32, 26.02], [0.24, 8.92, 26.04], [-2.54, 4.09, 25.66]], "relaxed_positions_A": [[2.34, 6.09, 6.88], [-2.81, 7.24, 7.58], [1.87, 3.65, 7.67], [-0.09, 2.57, 6.54], [-1.19, 6.0, 9.05], [-0.84, 3.4, 8.83], [1.24, 7.01, 9.04], [-5.91, 9.62, 9.07], [0.06, 2.6, 11.13], [-7.25, 10.41, 11.11], [-2.42, 6.9, 11.17], [2.44, 6.05, 11.2], [-6.08, 9.5, 13.25], [1.26, 6.93, 13.29], [-1.2, 3.47, 13.29], [-1.17, 6.1, 13.33], [2.5, 6.1, 15.38], [-2.41, 6.93, 15.42], [-7.28, 10.4, 15.42], [-0.01, 2.57, 15.45], [-1.21, 6.04, 17.51], [-1.2, 3.47, 17.54], [1.26, 6.93, 17.54], [-6.04, 9.56, 17.58], [0.07, 2.66, 19.59], [-7.23, 10.38, 19.73], [-2.43, 6.92, 19.67], [2.49, 6.02, 19.67], [-6.04, 9.45, 21.83], [1.26, 6.9, 21.7], [-1.18, 3.48, 21.74], [-1.17, 6.12, 21.84], [2.24, 5.95, 23.84], [4.72, 6.7, 23.91], [-7.01, 10.26, 24.17], [0.08, 2.45, 23.78], [-5.0, 6.09, 6.88], [-0.4, 0.31, 7.58], [-0.53, 10.58, 7.67], [-2.5, 9.5, 6.54], [-3.59, 12.93, 9.05], [-3.25, 10.33, 8.83], [-6.09, 7.01, 9.04], [-3.5, 2.68, 9.07], [-2.35, 9.53, 11.13], [-4.85, 3.47, 11.11], [-4.82, 13.83, 11.17], [-4.9, 6.05, 11.2], [1.26, 9.5, 13.25], [-6.08, 6.93, 13.29], [-3.61, 10.4, 13.29], [-8.51, 6.1, 13.33], [-4.84, 6.1, 15.38], [-9.75, 6.93, 15.42], [0.06, 10.4, 15.42], [-2.41, 9.5, 15.45], [-3.62, 12.97, 17.51], [-3.61, 10.4, 17.54], [-6.08, 6.93, 17.54], [-3.63, 2.63, 17.58], [-2.34, 9.55, 19.59], [0.09, 10.37, 19.73], [0.01, 0.03, 19.67], [-4.88, 6.0, 19.68], [1.31, 9.46, 21.83], [-6.07, 6.89, 21.76], [-3.61, 10.45, 21.7], [-8.52, 6.13, 21.85], [-4.73, 6.13, 23.78], [-2.3, 7.15, 23.93], [-4.47, 3.49, 24.15], [-2.28, 9.78, 23.81], [-0.59, 3.1, 43.88], [-5.85, 9.41, 43.11], [-8.27, 5.99, 43.11], [2.05, 5.14, 43.21], [3.28, 6.86, 43.21], [0.78, 2.12, 42.6], [-5.01, 11.47, 41.06], [-0.77, 0.62, 40.39], [1.69, 4.08, 40.39], [-7.47, 6.7, 40.36], [-6.25, 8.42, 40.36], [1.18, 7.06, 39.69], [0.08, 2.62, 38.21], [-5.32, 9.09, 37.55], [-7.79, 5.61, 37.54], [2.6, 4.76, 37.54], [3.84, 6.47, 37.55], [-8.32, 8.61, 36.88], [-4.47, 11.08, 35.38], [-0.18, 0.21, 34.72], [2.28, 3.66, 34.72], [-2.01, 2.82, 34.72], [-0.77, 4.52, 34.72], [1.75, 6.66, 34.06], [0.67, 2.2, 32.56], [0.14, 5.2, 31.89], [-2.33, 1.72, 31.89], [-6.55, 11.28, 31.89], [-5.32, 12.98, 31.89], [-7.73, 8.18, 31.23], [0.99, 7.14, 29.69], [-9.36, 6.75, 29.07], [-6.86, 10.21, 29.05], [-1.46, 2.36, 29.08], [-0.28, 4.11, 29.12], [2.3, 6.18, 28.33], [1.24, 1.9, 27.06], [0.34, 4.79, 26.25], [3.14, 8.15, 26.24], [-5.67, 10.8, 26.12], [-4.69, 12.69, 26.09], [-7.07, 8.15, 25.65], [-5.46, 6.56, 43.88], [-0.98, 5.94, 43.11], [-3.4, 2.52, 43.11], [-2.82, 8.61, 43.21], [-1.59, 10.33, 43.21], [-4.1, 5.59, 42.6], [-0.14, 8.0, 41.06], [-5.64, 4.08, 40.39], [-3.18, 7.55, 40.39], [-2.6, 3.24, 40.36], [-1.38, 4.95, 40.36], [-3.69, 10.53, 39.69], [-4.8, 6.09, 38.21], [-0.45, 5.62, 37.55], [-2.92, 2.14, 37.54], [-2.27, 8.23, 37.54], [-1.04, 9.93, 37.55], [-3.45, 5.14, 36.88], [0.4, 7.61, 35.38], [-5.06, 3.68, 34.72], [-2.59, 7.13, 34.72], [-6.88, 6.29, 34.72], [-5.64, 7.99, 34.72], [-3.12, 10.13, 34.06], [-4.2, 5.67, 32.56], [-4.73, 8.67, 31.89], [-7.2, 5.18, 31.89], [-1.68, 7.81, 31.89], [-0.44, 9.51, 31.89], [-2.86, 4.72, 31.23], [-3.82, 10.68, 29.69], [-4.49, 3.23, 29.06], [-2.03, 6.74, 29.08], [-6.32, 5.93, 29.1], [-5.05, 7.62, 29.08], [-2.49, 9.76, 28.32], [-3.67, 5.22, 27.08], [-4.1, 8.27, 26.25], [-6.74, 5.13, 26.23], [-1.19, 7.34, 26.07], [0.24, 8.92, 26.08], [-2.55, 4.1, 25.68]], "largest_force_eV_per_A": 0.022}, "run_times": ["structure search with the learned potential PET-MAD and D3 (156 atoms): 277 s on 16 vCPUs (AMD EPYC).", "r²SCAN+rVV10 potentials and edges of a bulk crystal in our DFT code, 2 runs (6 to 8 atoms): 5 to 8 s each on 16 vCPUs (AMD EPYC).", "HSE06 band edges of a bulk crystal in our DFT code, 2 runs (6 to 8 atoms): 10 to 17 s each on 16 vCPUs (AMD EPYC).", "r²SCAN+rVV10 relaxation of a slab in our DFT code, 3 runs (72 to 156 atoms): 64 to 479 s each on 16 vCPUs (AMD EPYC, Intel Xeon).", "r²SCAN+rVV10 single point of a slab in our DFT code, 3 runs (72 to 156 atoms): 56 to 302 s each on 16 vCPUs (AMD EPYC, Intel Xeon)."]}